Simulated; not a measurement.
{"material": "I4₁/amd TiO₂(101) on F-43m GaN(110)", "family": "junctions of semiconductors and insulators", "design": {"substrate": "GaN F-43m", "film": "TiO2 I4_1/amd", "fit": 1}, "method": "One abrupt interface between two stoichiometric slabs in vacuum, at 0 K, with the film strained to the substrate. Indices are on the axes of each space group's standard setting. Each crystal was relaxed beforehand in r²SCAN+rVV10 in VASP. The learned potential PET-MAD ranked its faces and endings, and with D3 chose the arrangement, and but for magnetic metals and some other magnets set the film's thinning and inner displacements and each slab's far face, which DFT holds as they are. r²SCAN+rVV10 in our DFT code (PAW, 480 eV, dipole correction) relaxed up to 6 Å on each side of the interface, and the same atoms of each slab alone, for up to three pairs of endings. The values are those of the pair with the highest work of separation less the cost of its two cuts, which is the potential's less what the bare slabs gain in DFT. Band edges are those of the unstrained bulk crystals in HSE06, plus any spin–orbit shift from r²SCAN in VASP, lined up by the atoms' potentials in each slab's middle, and followed to the interface along any field there.", "check_against_measurements": {"summary": "The valence offsets were compared with published measurements on 103 pairs, whatever face was measured, and the conduction offsets on 40, many of them derived from measured gaps. They were 0.91 and 0.93 eV off (root mean square). Half of the valence offsets were within 0.38 eV, but 19 missed by over 1 eV, and the worst by 3.9 eV. Sorted afterwards, those with a face that is said to be made neutral by a partly filled plane, or with a warning of a field, did no better than predicting no change, and those with a gap of over 6 eV were about 1.2 eV off. The work and the dipole are unchecked. About a fifth of the library was added after this comparison: most of its magnets, ordered alloys and semimetals, every crystal of over 24 atoms, and those with Pr, Nd or a noble gas.", "properties": {"valence offset": {"bar": "missed, with a mean error in a change of 0.92 eV, against a bar of 0.35 and 1.76 for predicting no change", "least_change_taken_as_resolved": "0.95 eV"}, "conduction offset": {"bar": "missed, with a mean error in a change of 0.70 eV, against a bar of 0.35 and 1.42 for predicting no change", "least_change_taken_as_resolved": "0.95 eV"}}}, "known_limit": "Our DFT code often warns that a k-mesh, which is shifted off Γ, lacks the crystal's symmetry. For 107 bulk crystals with that warning, the HSE06 gaps were within 0.1 eV of VASP's. Its effect on the slabs is untested.", "warnings": ["Nothing tests how far the two crystals would react in time, or whether this interface could be grown. Other faces, endings or oxygen contents can give very different values."], "caution": "Some of these results are doubtful; see the notes after them.", "substrate": {"formula": "GaN", "space_group": "F-43m", "lattice_lengths_A": [4.497, 4.497, 4.497], "face": "(110)", "cells_in_the_ending": 1, "outer_planes_before_relaxing": "GaN, GaN at 1.6 Å", "on_the_relaxed_bare_face": "each element's outermost atom lies at a depth of 0.0 Å for N and 0.2 Å for Ga", "hse06_gap_eV": 3.0, "r2scan_rvv10_gap_without_spin_orbit_coupling_eV": 2.14, "spin_orbit_coupling_included": true, "bare_ionisation_energy_eV": 6.66, "bare_electron_affinity_eV": 3.66}, "film": {"formula": "TiO2", "space_group": "I4_1/amd", "lattice_lengths_A": [3.785, 3.785, 9.516], "face": "(101)", "cells_in_the_ending": 1, "outer_planes_before_relaxing": "O, TiO at 0.8 Å, TiO at 1.5 Å, O at 2.3 Å", "on_the_relaxed_bare_face": "each element's outermost atom lies at a depth of 0.0 Å for O and 0.8 Å for Ti", "note": "The lattice lengths are the unstrained crystal's, and the bare levels the strained film's.", "hse06_gap_eV": 3.59, "r2scan_rvv10_gap_without_spin_orbit_coupling_eV": 2.48, "spin_orbit_coupling_included": false, "bare_ionisation_energy_eV": 8.48, "bare_electron_affinity_eV": 4.89}, "fit": "3 cells of TiO₂(101) on 4 of GaN(110), with [1-1-1] along [1-1-2], in 57.2 Å² and 204 atoms; the film is strained by +1.4% and −3.0% in the plane and +1.1% along its normal", "values": {"valence_offset_eV": -1.71, "conduction_offset_eV": -1.12, "work_of_separation_J_per_m2": 0.83, "shortest_distance_across_A": 1.92, "interface_dipole_eV": 0.11, "alignment": "staggered (type II), with the lower conduction edge in TiO₂ and the higher valence edge in GaN"}, "standard_errors": {}, "definitions": {"valence_offset_eV": "The film's valence edge less the substrate's.", "conduction_offset_eV": "The film's conduction edge less the substrate's.", "work_of_separation_J_per_m2": "The energy to part the interface into two relaxed slabs, with the film still strained.", "shortest_distance_across_A": "The shortest distance between an atom of the substrate and one of the film.", "interface_dipole_eV": "How far joining raises the film's levels against the substrate's, from where a common vacuum level puts them."}, "search": ["the learned potential PET-MAD, with D3's dispersion, relaxed 32 placings, and has a work of separation of 0.82 J/m² for this one", "GaN ends, before relaxing and in one cell of its face, in GaN, GaN at 1.6 Å", "TiO₂ ends, before relaxing and in one cell of its face, in O, TiO at 0.8 Å, TiO at 1.5 Å, O at 2.3 Å"], "other_endings": [], "bonding": "shortest distance across 1.92 Å (O–Ga, the film's atom first); contacts within 1.17 times their covalent radii and 0.7 Å of both atoms' shortest: O–Ga 5.2 per nm² at 1.92–2.04 Å, Ti–N 3.5 per nm² at 2.09–2.14 Å, Ti–Ga 3.5 per nm² at 2.74–3.23 Å", "structure": {"cell_A": [[3.18, 4.497, 0.0], [-9.539, 4.497, 0.0], [0.0, 0.0, 53.76]], "symbols": "Ga N Ga N Ga N Ga N Ga N Ga N Ga N Ga N Ga N Ga N Ga N Ga N Ga N Ga N Ga N Ga N Ga N Ga N Ga N Ga N Ga N Ga N Ga N Ga N Ga N Ga N Ga N Ga N Ga N Ga N Ga N Ga N Ga N Ga N Ga N Ga N Ga N Ga N Ga N Ga N Ga N Ga N Ga N Ga N Ga N Ga N Ga N Ga N O Ti O O Ti O O Ti O O Ti O O Ti O O Ti O O Ti O O Ti O O Ti O O Ti O O Ti O O Ti O O Ti O O Ti O O Ti O O Ti O O Ti O O Ti O O Ti O O Ti O O Ti O O Ti O O Ti O O Ti O O Ti O O Ti O O Ti O O Ti O O Ti O O Ti O O Ti O O Ti O O Ti O O Ti O O Ti O O Ti O", "substrate_atoms": 96, "positions_from_the_learned_potential_A": [[-4.77, 6.96, 7.5], [-6.36, 3.36, 7.27], [-6.36, 4.51, 8.83], [-4.77, 5.61, 8.87], [-4.77, 6.75, 10.48], [-6.36, 7.88, 10.45], [-6.36, 4.5, 12.05], [-4.77, 5.62, 12.05], [-4.77, 6.74, 13.64], [-6.36, 7.87, 13.64], [-3.18, 4.5, 15.23], [-4.77, 5.62, 15.23], [-4.77, 6.74, 16.82], [-6.36, 3.37, 16.82], [-6.36, 4.5, 18.41], [-4.77, 5.62, 18.41], [-4.77, 6.74, 20.02], [-6.36, 7.86, 20.0], [-6.38, 4.5, 21.59], [-4.79, 5.63, 21.64], [-4.76, 6.72, 23.32], [-6.38, 7.84, 23.23], [-6.36, 4.5, 24.69], [-4.7, 5.47, 24.88], [-4.77, 2.47, 7.5], [-3.18, 3.36, 7.27], [-3.18, 4.51, 8.83], [-1.59, 5.61, 8.87], [-4.77, 2.26, 10.48], [-6.36, 3.38, 10.45], [-3.18, 4.5, 12.05], [-1.59, 5.62, 12.05], [-4.77, 2.25, 13.64], [-6.36, 3.37, 13.64], [-0.0, 4.5, 15.23], [-1.59, 5.62, 15.23], [-4.77, 2.25, 16.82], [-3.18, 3.37, 16.82], [-3.18, 4.5, 18.41], [-1.59, 5.62, 18.41], [-4.77, 2.26, 19.97], [-6.36, 3.38, 19.99], [-3.19, 4.52, 21.54], [-1.59, 5.61, 21.5], [-1.62, 6.74, 23.1], [-6.37, 3.34, 23.15], [-3.08, 4.48, 24.57], [-1.65, 5.6, 24.55], [1.59, 2.47, 7.5], [-6.36, 7.86, 7.27], [0.0, 0.02, 8.83], [-7.95, 5.61, 8.87], [1.59, 2.26, 10.48], [0.0, 3.38, 10.45], [0.0, 0.0, 12.05], [-7.95, 5.62, 12.05], [1.59, 2.25, 13.64], [0.0, 3.37, 13.64], [-6.36, 4.5, 15.23], [-7.95, 5.62, 15.23], [1.59, 2.25, 16.82], [-6.36, 7.87, 16.82], [0.0, 0.0, 18.41], [-7.95, 5.62, 18.41], [1.59, 2.24, 19.99], [0.0, 3.37, 19.99], [-6.34, 8.97, 21.58], [-7.96, 5.62, 21.56], [-7.94, 6.72, 23.21], [0.04, 3.38, 23.2], [-0.07, 0.26, 24.56], [-7.94, 5.46, 24.62], [-1.59, 2.47, 7.5], [0.0, 3.36, 7.27], [0.0, 4.51, 8.83], [-1.59, 1.12, 8.87], [-1.59, 2.26, 10.48], [-3.18, 3.38, 10.45], [0.0, 4.5, 12.05], [-1.59, 1.12, 12.05], [-1.59, 2.25, 13.64], [-3.18, 3.37, 13.64], [-0.0, 0.0, 15.23], [-1.59, 1.12, 15.23], [-1.59, 2.25, 16.82], [-0.0, 3.37, 16.82], [0.0, 4.5, 18.41], [-1.59, 1.12, 18.41], [-1.59, 2.25, 19.99], [-3.18, 3.37, 19.97], [0.01, 4.51, 21.57], [-1.57, 1.12, 21.59], [-1.59, 2.32, 23.13], [-3.2, 3.33, 23.06], [-0.06, 4.7, 24.63], [-1.64, 1.29, 24.77], [-7.86, 4.64, 46.49], [-6.01, 8.2, 45.66], [-5.4, 6.38, 45.94], [-7.6, 7.07, 45.03], [-6.92, 5.3, 45.05], [-8.43, 4.24, 44.14], [-6.61, 5.52, 43.0], [-8.04, 4.52, 42.22], [-4.17, 7.25, 42.08], [-6.43, 7.9, 41.53], [-5.72, 6.15, 41.36], [-7.19, 5.1, 40.64], [-5.43, 6.37, 39.44], [-6.91, 5.32, 38.72], [-6.19, 3.57, 38.56], [-8.45, 4.22, 37.97], [-4.56, 6.97, 37.81], [-6.03, 5.92, 37.09], [-4.27, 7.19, 35.89], [-5.75, 6.13, 35.17], [-7.15, 7.39, 35.0], [-7.29, 5.04, 34.42], [-6.58, 3.3, 34.25], [-4.88, 6.74, 33.53], [-6.3, 3.51, 32.34], [-4.59, 6.95, 31.61], [-5.98, 8.2, 31.46], [-6.13, 5.84, 30.82], [-7.55, 7.1, 30.83], [-3.67, 7.49, 29.98], [-7.3, 7.45, 28.98], [-6.64, 3.18, 28.05], [-7.97, 4.55, 28.07], [-5.05, 6.66, 27.35], [-6.44, 7.91, 27.51], [1.69, 2.63, 26.65], [-2.56, 6.14, 46.49], [-3.89, 5.2, 45.66], [-3.28, 3.38, 45.94], [-5.48, 4.07, 45.03], [-4.8, 2.31, 45.05], [-3.13, 5.74, 44.14], [-4.49, 2.52, 43.0], [-2.74, 6.02, 42.22], [-2.05, 4.25, 42.08], [-4.31, 4.9, 41.53], [-3.6, 3.16, 41.36], [-1.89, 6.6, 40.64], [-3.31, 3.37, 39.44], [-4.79, 2.32, 38.72], [-0.89, 5.07, 38.56], [-3.15, 5.72, 37.97], [-2.44, 3.98, 37.81], [-3.91, 2.92, 37.09], [-2.15, 4.19, 35.89], [-3.63, 3.14, 35.17], [-5.03, 4.39, 35.0], [-2.0, 6.54, 34.42], [-1.28, 4.79, 34.25], [-2.76, 3.74, 33.53], [-1.0, 5.01, 32.34], [-2.47, 3.96, 31.61], [-3.88, 5.2, 31.42], [-4.02, 2.86, 30.89], [-5.42, 4.1, 30.66], [-1.57, 4.55, 29.98], [-5.08, 4.19, 28.67], [-1.25, 4.77, 28.08], [-2.8, 5.77, 27.76], [-3.03, 3.52, 26.37], [-4.44, 4.89, 26.93], [-5.95, 3.76, 26.41], [-0.44, 3.14, 46.49], [-1.77, 2.21, 45.66], [2.02, 4.88, 45.94], [-0.19, 5.57, 45.03], [0.5, 3.81, 45.05], [-1.01, 2.74, 44.14], [0.8, 4.02, 43.0], [-0.62, 3.02, 42.22], [0.07, 1.25, 42.08], [-2.19, 1.9, 41.53], [1.7, 4.66, 41.36], [0.23, 3.6, 40.64], [1.99, 4.87, 39.44], [0.51, 3.82, 38.72], [1.23, 2.07, 38.56], [-1.03, 2.72, 37.97], [-0.32, 0.98, 37.81], [1.38, 4.42, 37.09], [-0.04, 1.19, 35.89], [1.67, 4.64, 35.17], [-2.92, 1.39, 35.0], [0.12, 3.54, 34.42], [0.84, 1.8, 34.25], [-0.64, 0.74, 33.53], [1.12, 2.01, 32.34], [-0.35, 0.96, 31.61], [-1.75, 2.22, 31.43], [1.28, 4.38, 30.92], [-0.12, 5.63, 30.68], [0.51, 1.6, 30.01], [0.09, 5.91, 28.71], [0.76, 1.81, 28.03], [-0.9, 2.88, 27.95], [-0.54, 0.69, 27.05], [-2.14, 1.83, 26.81], [-0.09, 4.86, 26.57]], "relaxed_positions_A": [[-4.77, 6.96, 7.5], [-6.36, 3.36, 7.27], [-6.36, 4.51, 8.83], [-4.77, 5.61, 8.87], [-4.77, 6.75, 10.48], [-6.36, 7.88, 10.45], [-6.36, 4.5, 12.05], [-4.77, 5.62, 12.05], [-4.77, 6.74, 13.64], [-6.36, 7.87, 13.64], [-3.18, 4.5, 15.23], [-4.77, 5.62, 15.23], [-4.77, 6.74, 16.82], [-6.36, 3.37, 16.82], [-6.36, 4.5, 18.41], [-4.77, 5.62, 18.41], [-4.77, 6.74, 20.02], [-6.36, 7.86, 20.0], [-6.38, 4.5, 21.59], [-4.79, 5.63, 21.64], [-4.76, 6.72, 23.31], [-6.38, 7.84, 23.25], [-6.37, 4.51, 24.7], [-4.69, 5.48, 24.9], [-4.77, 2.47, 7.5], [-3.18, 3.36, 7.27], [-3.18, 4.51, 8.83], [-1.59, 5.61, 8.87], [-4.77, 2.26, 10.48], [-6.36, 3.38, 10.45], [-3.18, 4.5, 12.05], [-1.59, 5.62, 12.05], [-4.77, 2.25, 13.64], [-6.36, 3.37, 13.64], [0.0, 4.5, 15.23], [-1.59, 5.62, 15.23], [-4.77, 2.25, 16.82], [-3.18, 3.37, 16.82], [-3.18, 4.5, 18.41], [-1.59, 5.62, 18.41], [-4.77, 2.26, 19.97], [-6.36, 3.38, 20.0], [-3.19, 4.52, 21.54], [-1.59, 5.61, 21.5], [-1.62, 6.74, 23.1], [-6.37, 3.34, 23.16], [-3.06, 4.49, 24.57], [-1.64, 5.64, 24.58], [1.59, 2.47, 7.5], [-6.36, 7.86, 7.27], [0.0, 0.02, 8.83], [-7.95, 5.61, 8.87], [1.59, 2.26, 10.48], [0.0, 3.38, 10.45], [0.0, 0.0, 12.05], [-7.95, 5.62, 12.05], [1.59, 2.25, 13.64], [0.0, 3.37, 13.64], [-6.36, 4.5, 15.23], [-7.95, 5.62, 15.23], [1.59, 2.25, 16.82], [-6.36, 7.87, 16.82], [0.0, 0.0, 18.41], [-7.95, 5.62, 18.41], [1.59, 2.24, 20.0], [0.01, 3.37, 20.0], [-6.34, 8.97, 21.59], [-7.96, 5.63, 21.57], [-7.94, 6.72, 23.22], [0.04, 3.39, 23.2], [-0.06, 0.27, 24.58], [-7.94, 5.49, 24.66], [-1.59, 2.47, 7.5], [0.0, 3.36, 7.27], [0.0, 4.51, 8.83], [-1.59, 1.12, 8.87], [-1.59, 2.26, 10.48], [-3.18, 3.38, 10.45], [0.0, 4.5, 12.05], [-1.59, 1.12, 12.05], [-1.59, 2.25, 13.64], [-3.18, 3.37, 13.64], [0.0, 0.0, 15.23], [-1.59, 1.12, 15.23], [-1.59, 2.25, 16.82], [0.0, 3.37, 16.82], [0.0, 4.5, 18.41], [-1.59, 1.12, 18.41], [-1.58, 2.25, 19.99], [-3.18, 3.37, 19.97], [0.01, 4.51, 21.57], [-1.56, 1.12, 21.59], [-1.58, 2.32, 23.13], [-3.2, 3.34, 23.07], [-0.06, 4.71, 24.63], [-1.64, 1.31, 24.78], [-7.85, 4.64, 46.5], [-6.0, 8.2, 45.67], [-5.4, 6.38, 45.95], [-7.6, 7.07, 45.04], [-6.91, 5.3, 45.06], [-8.42, 4.24, 44.15], [-6.61, 5.52, 43.01], [-8.03, 4.52, 42.23], [-4.16, 7.25, 42.09], [-6.43, 7.9, 41.54], [-5.71, 6.15, 41.37], [-7.19, 5.1, 40.65], [-5.43, 6.37, 39.46], [-6.9, 5.32, 38.73], [-6.19, 3.57, 38.57], [-8.45, 4.22, 37.98], [-4.55, 6.97, 37.82], [-6.03, 5.92, 37.1], [-4.27, 7.19, 35.9], [-5.74, 6.13, 35.18], [-7.15, 7.39, 35.01], [-7.29, 5.04, 34.43], [-6.57, 3.3, 34.26], [-4.87, 6.74, 33.54], [-6.29, 3.51, 32.35], [-4.58, 6.95, 31.62], [-5.99, 8.2, 31.48], [-6.13, 5.85, 30.82], [-7.55, 7.1, 30.83], [-3.68, 7.48, 29.99], [-7.31, 7.45, 28.98], [-6.65, 3.18, 28.05], [-7.98, 4.55, 28.06], [-5.06, 6.65, 27.36], [-6.45, 7.9, 27.51], [1.68, 2.63, 26.65], [-2.55, 6.14, 46.5], [-3.88, 5.2, 45.67], [-3.28, 3.38, 45.95], [-5.48, 4.07, 45.04], [-4.79, 2.31, 45.06], [-3.12, 5.74, 44.15], [-4.49, 2.52, 43.01], [-2.73, 6.02, 42.23], [-2.04, 4.25, 42.09], [-4.31, 4.9, 41.54], [-3.59, 3.16, 41.37], [-1.89, 6.6, 40.65], [-3.31, 3.37, 39.46], [-4.78, 2.32, 38.73], [-0.89, 5.07, 38.57], [-3.15, 5.72, 37.98], [-2.43, 3.98, 37.82], [-3.91, 2.92, 37.1], [-2.15, 4.19, 35.9], [-3.62, 3.14, 35.18], [-5.03, 4.39, 35.01], [-1.99, 6.54, 34.43], [-1.27, 4.79, 34.26], [-2.75, 3.74, 33.54], [-0.99, 5.01, 32.35], [-2.46, 3.96, 31.62], [-3.88, 5.19, 31.44], [-4.02, 2.86, 30.89], [-5.41, 4.1, 30.65], [-1.57, 4.54, 29.99], [-5.09, 4.18, 28.68], [-1.27, 4.75, 28.08], [-2.8, 5.77, 27.75], [-3.02, 3.51, 26.36], [-4.45, 4.91, 26.9], [-5.95, 3.76, 26.41], [-0.43, 3.14, 46.5], [-1.77, 2.2, 45.67], [2.02, 4.88, 45.95], [-0.18, 5.57, 45.04], [0.5, 3.81, 45.06], [-1.0, 2.74, 44.15], [0.81, 4.02, 43.01], [-0.61, 3.02, 42.23], [0.08, 1.25, 42.09], [-2.19, 1.9, 41.54], [1.71, 4.66, 41.37], [0.23, 3.6, 40.65], [1.99, 4.87, 39.46], [0.52, 3.82, 38.73], [1.23, 2.07, 38.57], [-1.03, 2.72, 37.98], [-0.31, 0.98, 37.82], [1.39, 4.42, 37.1], [-0.03, 1.19, 35.9], [1.68, 4.64, 35.18], [-2.91, 1.39, 35.01], [0.13, 3.54, 34.43], [0.84, 1.8, 34.26], [-0.63, 0.74, 33.54], [1.13, 2.01, 32.35], [-0.34, 0.96, 31.62], [-1.75, 2.22, 31.45], [1.28, 4.38, 30.93], [-0.12, 5.62, 30.68], [0.51, 1.59, 30.02], [0.08, 5.89, 28.72], [0.76, 1.81, 28.04], [-0.9, 2.87, 27.95], [-0.54, 0.69, 27.04], [-2.14, 1.83, 26.79], [-0.11, 4.86, 26.58]], "largest_force_eV_per_A": 0.072}, "notes_on_the_results": {"warnings": ["The slab of TiO₂ carries a field, by which its levels are put 0.14 eV lower at the interface than in its middle. The values are less sure for that."]}, "run_times": ["structure search with the learned potential PET-MAD and D3 (204 atoms): 433 s on 16 vCPUs (AMD EPYC).", "r²SCAN+rVV10 potentials and edges of a bulk crystal in our DFT code, 2 runs (2 to 6 atoms): 6 to 7 s each on 16 vCPUs (AMD EPYC, Intel Xeon).", "HSE06 band edges of a bulk crystal in our DFT code, 2 runs (2 to 6 atoms): 4 to 8 s each on 16 vCPUs (AMD EPYC).", "r²SCAN+rVV10 relaxation of a slab in our DFT code, 3 runs (96 to 204 atoms): 62 to 592 s each on 16 vCPUs (AMD EPYC, Intel Xeon).", "r²SCAN+rVV10 single point of a slab in our DFT code, 3 runs (96 to 204 atoms): 35 to 149 s each on 16 vCPUs (AMD EPYC)."]}